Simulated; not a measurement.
{"series": "Pairs of B on a site of Si with a defect on a site of Si in silicon, at the charge -1", "what_changes": "the partner", "about": "These values are gathered from the members' own records, and the series may have further members that aren't given here. A pair of members is compared in the methods that have both. The methods disagree on it if two put it in opposite orders, each by more than any stated margin, and it's otherwise too close to tell if one is within that margin. Signs are counted likewise. A percentage is null where the mean size is within the margin. Agreement between methods doesn't show that they're right.", "quantities": [{"quantity": "the relaxation volume with the Fermi level tied to the valence band's edge, in Å³", "methods_and_checks": ["Plane-wave PAW DFT, from supercells' stresses, with each method on its own lattice. Against measurements, and as a share of their mean size, HSE06 missed the volumes of 12 dopants in Si, Ge, GaAs and diamond by 20% on average, the pressure shifts of 16 levels in Si, Ge, GaAs and InP by 19%, and the traceless dipoles of 6 defects in Si and diamond by 26%, with every clear sign right. Most of those levels' shifts are largely the band's own. No other host was checked, and so no oxide or nitride."], "members": [{"member": "Al on a site of Si", "HSE06": -11.9, "DD-r²SCAN": -11.8, "r²SCAN": -12.2}, {"member": "Au on a site of Si", "note": "In the search this pair lay above its separated parts at every Fermi level, so it isn't bound, and would last only while they can't move.", "HSE06": -13.5, "DD-r²SCAN": -13.5, "r²SCAN": -13.8}, {"member": "Ga on a site of Si", "HSE06": -12.8, "DD-r²SCAN": -13.1, "r²SCAN": -13.7, "HSEsol": -13.4}, {"member": "In on a site of Si", "HSE06": -4.8, "DD-r²SCAN": -4.8, "r²SCAN": -5.0}, {"member": "N on a site of Si", "HSE06": -31.2, "DD-r²SCAN": -30.9, "r²SCAN": -31.1}, {"member": "Pt on a site of Si", "HSE06": -22.0, "DD-r²SCAN": -21.6, "r²SCAN": -21.5}, {"member": "Sn on a site of Si", "HSE06": -6.0, "DD-r²SCAN": -5.8, "r²SCAN": -5.8}, {"member": "Zn on a site of Si", "HSE06": -7.6, "DD-r²SCAN": -8.3, "r²SCAN": -9.1}, {"member": "a vacancy of Si", "HSE06": -21.0, "DD-r²SCAN": -20.5, "r²SCAN": -20.9}], "agreement": {"margin": 0.7, "all methods": {"on_each_member's_sign": {"agree": 9, "disagree": 0}, "on_each_pair's_order": {"agree": 34, "disagree": 0, "too_close_to_tell": 2}}, "DD-r²SCAN against HSE06": {"on_each_member's_sign": {"agree": 9, "disagree": 0}, "on_each_pair's_order": {"agree": 35, "disagree": 0, "too_close_to_tell": 1}, "mean_difference": 0.0556, "mean_absolute_difference_as_percent_of_the_mean_size": 1.9, "mean_absolute_difference_in_changes_between_members_as_percent_of_their_mean_size": 4.2}, "r²SCAN against HSE06": {"on_each_member's_sign": {"agree": 9, "disagree": 0}, "on_each_pair's_order": {"agree": 34, "disagree": 0, "too_close_to_tell": 2}, "mean_difference": -0.256, "mean_absolute_difference_as_percent_of_the_mean_size": 3.1, "mean_absolute_difference_in_changes_between_members_as_percent_of_their_mean_size": 6.9}}}]}